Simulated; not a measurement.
{"material": "I4/mmm Y₂BiO₂(103) on Pnma CuSbS₂(001)", "family": "metals on semiconductors and insulators", "design": {"substrate": "CuSbS2", "film": "Y2BiO2", "fit": 1}, "method": "One abrupt interface between two stoichiometric slabs in vacuum, at 0 K, with the film strained to the substrate. Indices are on the axes of each space group's standard setting. Each crystal was relaxed beforehand in r²SCAN+rVV10 in VASP. The learned potential PET-MAD ranked its faces and endings, and with D3 chose the arrangement, and but for magnetic metals and some other magnets set the film's thinning and inner displacements and each slab's far face, which DFT holds as they are. r²SCAN+rVV10 in our DFT code (PAW, 480 eV, dipole correction) relaxed up to 6 Å on each side of the interface, and the same atoms of each slab alone, for up to three pairs of endings. The values are those of the pair with the highest work of separation less the cost of its two cuts, which is the potential's less what the bare slabs gain in DFT. Band edges are those of the unstrained bulk crystals in HSE06, plus any spin–orbit shift from r²SCAN in VASP, lined up by the atoms' potentials in each slab's middle, and followed to the interface along any field there.", "check_against_measurements": {"summary": "The barriers were compared with published measurements on 249 pairs, whatever face was measured and with a pair's two barriers related by its measured gap, and were 0.45 eV off for electrons and 0.53 for holes (root mean square), with the largest misses on wide gaps. Their differences between two substrates under one metal beat predicting none, though for electrons only narrowly without the gaps of over 5 eV, but those between two metals on one substrate didn't: they were 0.44 eV off against 0.38, though 70% of those measured at 0.2 eV or more had the right sign. The works were compared with those of 62 pairs, mostly from liquid drops on ceramics or glass and then raised by 28% (the median by which the solid metals' calculated surface energies exceed their liquids' measured surface tensions), and were 0.76 J/m² too high on average, most of all on nitrides, SiC and diamond, and their differences were worse than predicting none (1.04 against 0.54 J/m²). The dipole is unchecked. Where two metals' barriers were calculated to differ by 0.65 eV or more, the measured difference was typically a third of that, so a ranking of metals is the calculation's, and may not hold in real contacts. The 25 electron barriers that were calculated at 0.6 eV or less, with 1.5 eV or more for holes, were 0.5 eV too low on average. About a fifth of the library was added after this comparison: most of its magnets, ordered alloys and semimetals, every crystal of over 24 atoms, and those with Pr, Nd or a noble gas. Eleven electron barriers with those metals, seven of them Cr's, were then 0.77 eV off, or 0.43 without Cr on BN, which was 2.2 eV too low. Three more were stopped unfinished.", "properties": {"electron barrier": {"bar": "missed, with an error in a change of substrate of 0.63 eV, against a bar of 0.40 and 1.31 for predicting no change", "least_change_taken_as_resolved": "0.65 eV"}, "hole barrier": {"bar": "missed, with an error in a change of substrate of 0.80 eV, against a bar of 0.40 and 1.71 for predicting no change", "least_change_taken_as_resolved": "0.8 eV"}}, "failed": {"a barrier's change between two metals on one substrate": "an error of 0.44 eV, against a bar of 0.40 and 0.38 for predicting no change", "work of separation": "an error in a change of 1.04 J/m², against a bar of 0.45 and 0.54 for predicting no change"}}, "known_limit": "Against measurements of liquid metals on crystals with a gap, this method's works of separation did worse than predicting no change. They are those of ideal, clean faces, and can be many times the measured ones, above all on diamond, SiC and nitrides.", "warnings": ["Nothing tests how far the two crystals would react in time, or whether this interface could be grown. Other faces, endings or oxygen contents can give very different values."], "caution": "Some of these results are doubtful; see the notes after them.", "substrate": {"formula": "CuSbS2", "space_group": "Pnma", "lattice_lengths_A": [6.042, 3.769, 14.415], "face": "(001)", "cells_in_the_ending": 1, "outer_planes_before_relaxing": "CuS, S at 1.2 Å, Sb at 1.7 Å", "on_the_relaxed_bare_face": "each element's outermost atom lies at a depth of 0.0 Å for S, 0.6 Å for Cu and 1.6 Å for Sb", "hse06_gap_eV": 1.64, "r2scan_rvv10_gap_without_spin_orbit_coupling_eV": 1.0, "spin_orbit_coupling_included": true, "bare_ionisation_energy_eV": 5.86, "bare_electron_affinity_eV": 4.22}, "film": {"formula": "Y2BiO2", "space_group": "I4/mmm", "lattice_lengths_A": [3.855, 3.855, 13.401], "face": "(103)", "cells_in_the_ending": 1, "outer_planes_before_relaxing": "O, Y₂Bi at 0.7 Å, O at 1.5 Å, O at 2.9 Å", "on_the_relaxed_bare_face": "each element's outermost atom lies at a depth of 0.0 Å for O, 0.5 Å for Bi and 0.7 Å for Y", "note": "The lattice lengths are the unstrained crystal's, and the bare levels the strained film's.", "bare_work_function_eV": 4.09}, "fit": "2 cells of Y₂BiO₂(103) on 3 of CuSbS₂(001), with [010] along [010], in 68.3 Å² and 136 atoms; the film is strained by +2.4% and −2.2% in the plane and +0.5% along its normal", "values": {"electron_barrier_eV": 0.41, "hole_barrier_eV": 1.23, "work_of_separation_J_per_m2": 0.72, "shortest_distance_across_A": 2.08, "interface_dipole_eV": -0.54}, "standard_errors": {}, "definitions": {"electron_barrier_eV": "The substrate's conduction edge less the Fermi level.", "hole_barrier_eV": "The Fermi level less the substrate's valence edge.", "work_of_separation_J_per_m2": "The energy to part the interface into two relaxed slabs, with the film still strained.", "shortest_distance_across_A": "The shortest distance between an atom of the substrate and one of the film.", "interface_dipole_eV": "How far joining raises the film's levels against the substrate's, from where a common vacuum level puts them."}, "search": ["the learned potential PET-MAD, with D3's dispersion, relaxed 32 placings of 2 pairs of endings, and has a work of separation of 0.88 J/m² for this one", "CuSbS₂ ends, before relaxing and in one cell of its face, in CuS, S at 1.2 Å, Sb at 1.7 Å", "Y₂BiO₂ ends, before relaxing and in one cell of its face, in O, Y₂Bi at 0.7 Å, O at 1.5 Å, O at 2.9 Å"], "other_endings": ["in the same DFT with CuSbS₂ ending in Sb, S at 0.5 Å, CuS at 1.6 Å, which ranks 0.10 J/m² behind: electron barrier 0.69 eV, hole barrier 0.95 eV, dipole −0.07 eV and work of separation 0.62 J/m², with a bare ionisation energy of 5.11 eV for CuSbS₂ and O–Sb nearest across (its joined cell's furthest atom, of Bi, moved 0.43 Å)"], "bonding": "shortest distance across 2.08 Å (O–Cu, the film's atom first); contacts within 1.17 times their covalent radii and 0.7 Å of both atoms' shortest: O–Cu 1.5 per nm² at 2.08 Å, Y–S 5.9 per nm² at 2.77–3.08 Å, Bi–Cu 1.5 per nm² at 2.91 Å, Y–Cu 1.5 per nm² at 3.50 Å", "structure": {"cell_A": [[3.769, 0.0, 0.0], [0.0, 18.127, 0.0], [0.0, 0.0, 53.76]], "symbols": "S Cu S Sb Sb S Cu S S Cu S Sb Sb S Cu S S Cu S Sb Sb S Cu S S Cu S Sb Sb S Cu S S Cu S Sb Sb S Cu S S Cu S Sb Sb S Cu S S Cu S Sb Sb S Cu S S Cu S Sb Sb S Cu S S Cu S Sb Sb S Cu S S Cu S Sb Sb S Cu S S Cu S Sb Sb S Cu S S Cu S Sb Sb S Cu S O Y Bi Y O O Y Bi Y O O Y Bi Y O O Y Bi Y O O Y Bi Y O O Y Bi Y O O Y Bi Y O O Y Bi Y O", "substrate_atoms": 96, "positions_from_the_learned_potential_A": [[0.94, 2.34, 7.32], [0.94, 4.45, 7.98], [2.83, 5.47, 8.41], [2.83, 1.81, 8.96], [0.94, 4.44, 10.94], [0.94, 0.79, 11.4], [2.83, 1.51, 12.47], [2.83, 3.78, 12.55], [2.83, 0.76, 14.62], [2.83, 4.53, 14.7], [0.94, 3.77, 15.79], [0.94, 1.37, 16.27], [2.83, 4.67, 18.11], [2.83, 2.27, 18.59], [0.94, 1.52, 19.67], [0.94, 5.28, 19.76], [0.94, 2.26, 21.83], [0.94, 4.54, 21.91], [2.83, 5.29, 23.0], [2.83, 1.65, 23.48], [0.94, 4.39, 25.31], [0.94, 0.75, 25.8], [2.83, 1.51, 26.88], [2.83, 3.78, 26.97], [2.83, 0.76, 29.03], [2.83, 4.53, 29.12], [0.94, 3.84, 30.17], [0.91, 1.47, 30.67], [2.83, 3.7, 32.82], [2.86, 2.37, 34.95], [0.98, 1.2, 34.83], [0.88, 5.13, 33.87], [0.94, 8.39, 7.32], [0.94, 10.49, 7.98], [2.83, 11.51, 8.41], [2.83, 7.85, 8.96], [0.94, 10.48, 10.94], [0.94, 6.83, 11.4], [2.83, 7.55, 12.47], [2.83, 9.82, 12.55], [2.83, 6.8, 14.62], [2.83, 10.57, 14.7], [0.94, 9.82, 15.79], [0.94, 7.41, 16.27], [2.83, 10.71, 18.11], [2.83, 8.31, 18.59], [0.94, 7.56, 19.67], [0.94, 11.33, 19.76], [0.94, 8.31, 21.83], [0.94, 10.58, 21.91], [2.83, 11.33, 23.0], [2.83, 7.69, 23.48], [0.94, 10.43, 25.31], [0.94, 6.79, 25.8], [2.83, 7.55, 26.88], [2.83, 9.82, 26.97], [2.83, 6.8, 29.03], [2.83, 10.57, 29.12], [0.93, 9.85, 30.28], [0.94, 7.44, 30.62], [2.91, 10.7, 32.73], [2.89, 8.42, 33.65], [1.0, 7.27, 33.22], [0.97, 11.53, 34.35], [0.94, 14.43, 7.32], [0.94, 16.53, 7.98], [2.83, 17.56, 8.41], [2.83, 13.89, 8.96], [0.94, 16.53, 10.94], [0.94, 12.87, 11.4], [2.83, 13.59, 12.47], [2.83, 15.86, 12.55], [2.83, 12.84, 14.62], [2.83, 16.61, 14.7], [0.94, 15.86, 15.79], [0.94, 13.46, 16.27], [2.83, 16.76, 18.11], [2.83, 14.35, 18.59], [0.94, 13.6, 19.67], [0.94, 17.37, 19.76], [0.94, 14.35, 21.83], [0.94, 16.62, 21.91], [2.83, 17.38, 23.0], [2.83, 13.74, 23.48], [0.94, 16.48, 25.31], [0.94, 12.84, 25.8], [2.83, 13.59, 26.88], [2.83, 15.86, 26.97], [2.83, 12.84, 29.03], [2.83, 16.61, 29.12], [0.95, 15.83, 30.17], [0.98, 13.38, 30.67], [2.83, 16.85, 32.23], [2.73, 14.45, 32.83], [0.85, 13.75, 33.86], [1.03, 17.29, 33.99], [2.25, 6.36, 46.44], [0.36, 5.52, 45.71], [2.24, 2.43, 45.71], [2.25, 8.42, 45.58], [0.36, 7.57, 44.89], [2.25, 8.85, 43.44], [0.36, 8.0, 42.66], [2.25, 4.93, 42.81], [0.36, 1.93, 42.73], [2.25, 1.06, 41.97], [0.36, 2.47, 40.53], [2.24, 1.59, 39.8], [2.26, 7.59, 39.75], [0.36, 4.54, 39.72], [2.24, 3.65, 38.9], [0.35, 5.1, 37.52], [2.24, 4.36, 36.73], [2.24, 9.84, 37.23], [0.37, 7.21, 36.67], [2.27, 6.42, 36.06], [0.36, 15.42, 46.44], [2.25, 14.58, 45.71], [0.36, 11.49, 45.71], [0.36, 17.48, 45.58], [2.25, 16.63, 44.89], [0.36, 17.91, 43.44], [2.25, 17.06, 42.66], [0.36, 13.99, 42.81], [2.25, 10.99, 42.73], [0.36, 10.12, 41.97], [2.24, 11.52, 40.59], [0.36, 10.63, 39.85], [0.37, 16.36, 39.95], [2.24, 13.57, 39.74], [0.36, 12.69, 39.05], [2.23, 13.85, 37.44], [0.35, 12.85, 36.86], [0.36, 0.12, 37.45], [2.23, 15.69, 36.14], [0.35, 14.71, 35.7]], "relaxed_positions_A": [[0.94, 2.34, 7.32], [0.94, 4.45, 7.98], [2.83, 5.47, 8.41], [2.83, 1.81, 8.96], [0.94, 4.44, 10.94], [0.94, 0.79, 11.4], [2.83, 1.51, 12.47], [2.83, 3.78, 12.55], [2.83, 0.76, 14.62], [2.83, 4.53, 14.7], [0.94, 3.77, 15.79], [0.94, 1.37, 16.27], [2.83, 4.67, 18.11], [2.83, 2.27, 18.59], [0.94, 1.52, 19.67], [0.94, 5.28, 19.76], [0.94, 2.26, 21.83], [0.94, 4.54, 21.91], [2.83, 5.29, 23.0], [2.83, 1.65, 23.48], [0.94, 4.39, 25.31], [0.94, 0.75, 25.8], [2.83, 1.51, 26.88], [2.83, 3.78, 26.97], [2.83, 0.76, 29.03], [2.83, 4.53, 29.12], [0.93, 3.87, 30.16], [0.75, 1.52, 30.81], [2.88, 3.63, 32.82], [2.82, 2.33, 34.98], [0.94, 1.18, 34.87], [0.79, 5.11, 34.03], [0.94, 8.39, 7.32], [0.94, 10.49, 7.98], [2.83, 11.51, 8.41], [2.83, 7.85, 8.96], [0.94, 10.48, 10.94], [0.94, 6.83, 11.4], [2.83, 7.55, 12.47], [2.83, 9.82, 12.55], [2.83, 6.8, 14.62], [2.83, 10.57, 14.7], [0.94, 9.82, 15.79], [0.94, 7.41, 16.27], [2.83, 10.71, 18.11], [2.83, 8.31, 18.59], [0.94, 7.56, 19.67], [0.94, 11.33, 19.76], [0.94, 8.31, 21.83], [0.94, 10.58, 21.91], [2.83, 11.33, 23.0], [2.83, 7.69, 23.48], [0.94, 10.43, 25.31], [0.94, 6.79, 25.8], [2.83, 7.55, 26.88], [2.83, 9.82, 26.97], [2.83, 6.8, 29.03], [2.83, 10.57, 29.12], [0.93, 9.82, 30.27], [0.94, 7.42, 30.65], [2.82, 10.67, 32.76], [2.83, 8.4, 33.64], [0.94, 7.21, 33.27], [0.9, 11.5, 34.38], [0.94, 14.43, 7.32], [0.94, 16.53, 7.98], [2.83, 17.56, 8.41], [2.83, 13.89, 8.96], [0.94, 16.53, 10.94], [0.94, 12.87, 11.4], [2.83, 13.59, 12.47], [2.83, 15.86, 12.55], [2.83, 12.84, 14.62], [2.83, 16.61, 14.7], [0.94, 15.86, 15.79], [0.94, 13.46, 16.27], [2.83, 16.76, 18.11], [2.83, 14.35, 18.59], [0.94, 13.6, 19.67], [0.94, 17.37, 19.76], [0.94, 14.35, 21.83], [0.94, 16.62, 21.91], [2.83, 17.38, 23.0], [2.83, 13.74, 23.48], [0.94, 16.48, 25.31], [0.94, 12.84, 25.8], [2.83, 13.59, 26.88], [2.83, 15.86, 26.97], [2.83, 12.84, 29.03], [2.83, 16.61, 29.12], [0.94, 15.82, 30.14], [0.98, 13.4, 30.69], [2.69, 16.87, 32.22], [2.68, 14.44, 32.86], [0.81, 13.71, 33.92], [0.93, 17.28, 34.0], [2.25, 6.47, 46.5], [0.36, 5.63, 45.76], [2.24, 2.54, 45.76], [2.24, 8.53, 45.63], [0.36, 7.68, 44.95], [2.24, 8.96, 43.49], [0.36, 8.11, 42.72], [2.24, 5.04, 42.86], [0.36, 2.04, 42.79], [2.24, 1.17, 42.03], [0.35, 2.52, 40.56], [2.23, 1.62, 39.84], [2.26, 7.74, 39.73], [0.34, 4.57, 39.69], [2.22, 3.68, 38.9], [0.33, 5.14, 37.54], [2.21, 4.43, 36.68], [2.24, 9.87, 37.33], [0.33, 7.26, 36.71], [2.23, 6.5, 36.12], [0.36, 15.53, 46.5], [2.24, 14.69, 45.76], [0.35, 11.6, 45.76], [0.36, 17.6, 45.63], [2.25, 16.74, 44.95], [0.36, 18.02, 43.49], [2.24, 17.17, 42.72], [0.36, 14.1, 42.86], [2.24, 11.1, 42.79], [0.36, 10.23, 42.03], [2.25, 11.64, 40.66], [0.36, 10.72, 39.92], [0.38, 16.44, 40.03], [2.25, 13.68, 39.77], [0.37, 12.78, 39.09], [2.25, 13.91, 37.46], [0.37, 12.88, 36.92], [0.39, 0.07, 37.5], [2.26, 15.7, 36.11], [0.38, 14.7, 35.69]], "largest_force_eV_per_A": 0.048}, "notes_on_the_results": {"warnings": ["The joined cell has rearranged, moving an atom of S in CuSbS₂ by 2.0 Å and an atom of Bi in Y₂BiO₂ by 1.3 Å, and another search could end elsewhere."]}, "run_times": ["structure search with the learned potential PET-MAD and D3 (136 atoms): 239 s on 16 vCPUs (AMD EPYC).", "r²SCAN+rVV10 potentials and edges of a bulk crystal in our DFT code (16 atoms): 7 s on 16 vCPUs (AMD EPYC).", "HSE06 band edges of a bulk crystal in our DFT code (16 atoms): 11 s on 16 vCPUs (AMD EPYC).", "r²SCAN+rVV10 relaxation of a slab in our DFT code, 5 runs (40 to 136 atoms): 117 to 1,959 s each on 16 vCPUs (AMD EPYC, Intel Xeon).", "r²SCAN+rVV10 single point of a slab in our DFT code, 5 runs (40 to 136 atoms): 46 to 642 s each on 16 vCPUs (AMD EPYC, Intel Xeon)."]}